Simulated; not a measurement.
{"property": "local vibrational modes of a defect", "host": "wurtzite ZnO", "formula": "ZnO", "defect": "Ag on a site of Zn paired with N on a site of O", "symbol": "Ag_Zn–N_O", "charge": "-1", "space_group_of_the_host": "P6_3mc", "series": ["Local modes of N on a site of O paired with another defect, in wurtzite ZnO", "Local modes of Ag_Zn–N_O in wurtzite ZnO, by charge", "Local modes of Ag_Zn–N_O(-1) across hosts"], "method": "Every value is calculated by DFT, and not measured, in the plane-wave PAW program VASP 6.6.1, and is in the meta-GGA r²SCAN unless it's under another method's name. The cell has 72 sites, on the lattice of r²SCAN in our DFT code, with one mean-value k-point, a cutoff of 500 eV and the PAW files Ag_sv_GW, N_GW_new, O_GW_new and Zn_GW. Its charge has a uniform background, and its forces no correction for that. Each run began with a rough one in PBEsol, from neutral atoms, whose mismatch in charge can set off a BRMIX warning there. The form and spin that it starts from were the lowest at this charge in HSE06, in a search of many sites, shapes and spins in our DFT code, on an earlier build, in which this charge is stable for some Fermi levels. That leaves out states whose carrier spreads into the host's bands. Such a search misses a lower form in about 4% of cases. r²SCAN relaxed that start, and moved the light atom (N#1) by ±0.02 Å along three axes. The other force constants began as the perfect supercell's in r²SCAN, with guessed springs for new bonds. Those that a local mode needs were then calculated, by further moves along it, until at least 95% of it lay along calculated moves. That analysis is by our own code. To compare methods, the screened hybrid HSE06 and the GGAs PBEsol and RPBE were each set to relax the defect in that cell, and to move it there along the highest of those modes, up to three (only the highest of a degenerate set), allowing for a small change in their shape. All keep that one lattice. Each method's own would change its values. There is no dispersion term, spin–orbit coupling, temperature or zero-point expansion of the lattice.", "lab_check": "For modes of heavier atoms, r²SCAN passed a check against 45 measured lines in semiconductors, with none in an oxide. It found no mode for one. Its harmonic values of the rest were 2.0% off on average and 9% at worst, and its changes between defects in one host were 8% off, with the right sign in 269 of the 270 that were over 3%. HSE06 was about 2% off, and PBEsol and RPBE 3 to 4% too low. Over both H and heavier atoms, 45 isotope shifts were 4.6% off. Most of the measured lines were read in abstracts, reviews and tables, and no mode in a gap of the host's bands was among them.", "known_error": "In 95 defects in oxides, nitrides and other crystals with wide gaps, a cell of about twice this size changed local modes by 0.5% on average and 2.6% at most, but for one that relaxed otherwise. A 2×2×2 k-mesh changed those of about 120 defects by 0.2% on average and 3% at most. Harder PAW files at 950 eV changed 115 defects' modes by 0.5% on average and 7% at most. Moving every atom changed three defects' by at most 0.2%. A mode near a band's edge can count as local in one cell and not in another, and one can be missed if it's weakly localised, above all in a gap, or if it lies mostly on a displaced neighbour. Under 1,000 cm⁻¹ HSE06's values, which come from its forces, are now and then rough. ", "definitions": "A local mode here lies outside the perfect crystal's phonon bands (over 1% above their top, or in a gap and 2.5% clear of them), and has at least 30% of its kinetic energy on the light atoms and their neighbours. The defect's other atoms may have modes of their own, which are given apart, and only where they were calculated and lie over 2% above the bands. The point group is that of the atoms within about 3 Å of the defect, to 0.05 Å. Modes that it makes degenerate are given as one, at their mean, since the cell's shape and its k-points can split them, and can lower the point group too. Wavenumbers are harmonic unless they're called anharmonic, and are for each element's commonest isotope. Whether a mode shows in infrared absorption or Raman scattering isn't calculated. A light atom's force constants and own wavenumbers are with every other atom held, along its three principal axes, and aren't lines of a spectrum. Its quartiles are those of the wavenumbers among which its kinetic energy along that axis is shared once all atoms move. Inside the host's bands these are rough, since they rest mostly on the perfect crystal's force constants, and are no sharp lines. A small v is a vacancy.", "structure_in_r²SCAN": {"shape": "One Ag lies on a 4-fold site of Zn, with 1 N at 2.14 Å and 3 O at 2.25 to 2.26 Å. One N lies on a 4-fold site of O, with 3 Zn at 1.91 Å and 1 Ag at 2.14 Å. Those two atoms are 2.14 Å apart.", "point_group": "C3v", "atoms_Å": {"N#1": "0.000 0.000 0.000", "Zn#2": "1.616 0.929 0.432", "Zn#3": "-1.611 0.938 0.436", "Zn#4": "0.001 -1.863 0.437", "Ag#5": "-0.010 -0.015 -2.143"}, "largest_force_left_eV/Å": 0.008}, "electrons_in_r²SCAN": {"net_spin_μB": 1, "moments_in_the_atoms'_spheres_μB": {"N#1": 0.4, "Ag#5": 0.2}, "least_gap_within_one_spin_at_the_k_point_eV": 0.95, "energies_of_other_net_spins_above_it_unrelaxed_eV": {"3 μB": 1.9}}, "top_of_the_host's_phonon_bands_in_r²SCAN": "584 cm⁻¹, from the force constants of a perfect cell of 140 sites. Those lack the long-range field of the longest longitudinal optical waves, which may lie higher, or in a gap. Without that field a gap among the optical bands can also close, and a mode in it then isn't listed.", "local_modes": [{"r²SCAN_wavenumber_cm⁻¹": 629, "degeneracy": 2, "split_in_this_cell_into_cm⁻¹": [629, 629], "lies": "8% above the host's phonon bands", "shares_of_its_kinetic_energy": {"N#1": 0.83, "Zn#2": 0.03, "Zn#4": 0.03, "Zn#3": 0.03}, "isotopes_in_r²SCAN": [{"change": "¹⁵N in place of ¹⁴N at N#1", "wavenumber_cm⁻¹": 612, "shift_cm⁻¹": -17.5}], "by_method_cm⁻¹": {"r²SCAN": 629, "HSE06": 633, "PBEsol": 613, "RPBE": 627}, "methods'_range_as_%_of_their_mean": 3.2}], "light_atoms_in_r²SCAN": [{"atom": "N#1", "neighbours_Å": {"Zn#2": 1.913, "Zn#4": 1.913, "Zn#3": 1.914, "Ag#5": 2.143}, "principal_axes": [{"axis": "0.73 0.68 0.00", "force_constant_eV/Å²": 17.9, "own_wavenumber_cm⁻¹": 590, "quartiles_cm⁻¹": [630, 630, 630]}, {"axis": "0.68 -0.73 0.00", "force_constant_eV/Å²": 17.9, "own_wavenumber_cm⁻¹": 590, "quartiles_cm⁻¹": [630, 630, 630]}, {"axis": "0.00 0.00 -1.00", "force_constant_eV/Å²": 8.98, "own_wavenumber_cm⁻¹": 418, "quartiles_cm⁻¹": [410, 410, 450]}]}], "bonds_by_method_Å": {"mean from N#1 to Zn#2, Zn#4 and Zn#3": {"r²SCAN": 1.914, "HSE06": 1.922, "PBEsol": 1.907, "RPBE": 1.91}}, "host_crystal": {"primitive_cell_Å": ["3.2354 0.0000 0.0000", "-1.6177 2.8020 0.0000", "0.0000 0.0000 5.2115"], "supercell_matrices": {"72 sites": [[-1, -3, -1], [1, 3, -1], [3, 0, -1]]}}, "run_times": ["r²SCAN relaxation, force constants and local modes, in VASP, in the small cell (72 atoms): 4,460 s on 16 vCPUs (AMD EPYC).", "HSE06 relaxation and displacements, in VASP, in the small cell (72 atoms): 4,763 s on 32 vCPUs (AMD EPYC).", "PBEsol relaxation and displacements, in VASP, in the small cell (72 atoms): 2,000 s on 16 vCPUs (AMD EPYC).", "RPBE relaxation and displacements, in VASP, in the small cell (72 atoms): 1,100 s on 16 vCPUs (AMD EPYC).", "r²SCAN single point at another spin, in VASP, in the small cell (72 atoms): 253 s on 16 vCPUs (Intel Xeon)."]}